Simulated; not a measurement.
{"material": "Pa-3 PdSb₂(100) on P4/nmm LaOCl(001)", "family": "metals on semiconductors and insulators", "design": {"substrate": "LaOCl", "film": "PdSb2", "fit": 1}, "method": "One abrupt interface between two stoichiometric slabs in vacuum, at 0 K, with the film strained to the substrate. Indices are on the axes of each space group's standard setting. Each crystal was relaxed beforehand in r²SCAN+rVV10 in VASP. The learned potential PET-MAD ranked its faces and endings, and with D3 chose the arrangement, and but for magnetic metals and some other magnets set the film's thinning and inner displacements and each slab's far face, which DFT holds as they are. r²SCAN+rVV10 in our DFT code (PAW, 480 eV, dipole correction) relaxed up to 6 Å on each side of the interface, and the same atoms of each slab alone, for up to three pairs of endings. The values are those of the pair with the highest work of separation less the cost of its two cuts, which is the potential's less what the bare slabs gain in DFT. Band edges are those of the unstrained bulk crystals in HSE06, plus any spin–orbit shift from r²SCAN in VASP, lined up by the atoms' potentials in each slab's middle, and followed to the interface along any field there.", "check_against_measurements": {"summary": "The barriers were compared with published measurements on 249 pairs, whatever face was measured and with a pair's two barriers related by its measured gap, and were 0.45 eV off for electrons and 0.53 for holes (root mean square), with the largest misses on wide gaps. Their differences between two substrates under one metal beat predicting none, though for electrons only narrowly without the gaps of over 5 eV, but those between two metals on one substrate didn't: they were 0.44 eV off against 0.38, though 70% of those measured at 0.2 eV or more had the right sign. The works were compared with those of 62 pairs, mostly from liquid drops on ceramics or glass and then raised by 28% (the median by which the solid metals' calculated surface energies exceed their liquids' measured surface tensions), and were 0.76 J/m² too high on average, most of all on nitrides, SiC and diamond, and their differences were worse than predicting none (1.04 against 0.54 J/m²). The dipole is unchecked. Where two metals' barriers were calculated to differ by 0.65 eV or more, the measured difference was typically a third of that, so a ranking of metals is the calculation's, and may not hold in real contacts. The 25 electron barriers that were calculated at 0.6 eV or less, with 1.5 eV or more for holes, were 0.5 eV too low on average. About a fifth of the library was added after this comparison: most of its magnets, ordered alloys and semimetals, every crystal of over 24 atoms, and those with Pr, Nd or a noble gas. Eleven electron barriers with those metals, seven of them Cr's, were then 0.77 eV off, or 0.43 without Cr on BN, which was 2.2 eV too low. Three more were stopped unfinished.", "properties": {"electron barrier": {"bar": "missed, with an error in a change of substrate of 0.63 eV, against a bar of 0.40 and 1.31 for predicting no change", "least_change_taken_as_resolved": "0.65 eV"}, "hole barrier": {"bar": "missed, with an error in a change of substrate of 0.80 eV, against a bar of 0.40 and 1.71 for predicting no change", "least_change_taken_as_resolved": "0.8 eV"}}, "failed": {"a barrier's change between two metals on one substrate": "an error of 0.44 eV, against a bar of 0.40 and 0.38 for predicting no change", "work of separation": "an error in a change of 1.04 J/m², against a bar of 0.45 and 0.54 for predicting no change"}}, "known_limit": "Against measurements of liquid metals on crystals with a gap, this method's works of separation did worse than predicting no change. They are those of ideal, clean faces, and can be many times the measured ones, above all on diamond, SiC and nitrides.", "warnings": ["Nothing tests how far the two crystals would react in time, or whether this interface could be grown. Other faces, endings or oxygen contents can give very different values."], "substrate": {"formula": "LaOCl", "space_group": "P4/nmm", "lattice_lengths_A": [4.099, 4.099, 6.889], "face": "(001)", "cells_in_the_ending": 1, "outer_planes_before_relaxing": "Cl, La at 1.3 Å, O₂ at 2.5 Å", "on_the_relaxed_bare_face": "each element's outermost atom lies at a depth of 0.0 Å for Cl, 1.4 Å for La and 2.6 Å for O", "hse06_gap_eV": 5.6, "r2scan_rvv10_gap_without_spin_orbit_coupling_eV": 4.47, "spin_orbit_coupling_included": true, "bare_ionisation_energy_eV": 8.01, "bare_electron_affinity_eV": 2.41}, "film": {"formula": "PdSb2", "space_group": "Pa-3", "lattice_lengths_A": [6.495, 6.495, 6.495], "face": "(100)", "cells_in_the_ending": 1, "outer_planes_before_relaxing": "Sb₂, Pd₂ at 0.8 Å, Sb₂ at 1.6 Å", "on_the_relaxed_bare_face": "each element's outermost atom lies at a depth of 0.0 Å for Sb and 0.9 Å for Pd", "note": "The lattice lengths are the unstrained crystal's, and the bare levels the strained film's.", "bare_work_function_eV": 4.65}, "fit": "2 cells of PdSb₂(100) on 5 of LaOCl(001), with [01-1] along [120], in 84.0 Å² and 138 atoms; the film is strained by −0.2% and −0.2% in the plane and +0.3% along its normal", "values": {"electron_barrier_eV": 2.22, "hole_barrier_eV": 3.38, "work_of_separation_J_per_m2": 0.24, "shortest_distance_across_A": 3.13, "interface_dipole_eV": 0.02}, "standard_errors": {}, "definitions": {"electron_barrier_eV": "The substrate's conduction edge less the Fermi level.", "hole_barrier_eV": "The Fermi level less the substrate's valence edge.", "work_of_separation_J_per_m2": "The energy to part the interface into two relaxed slabs, with the film still strained.", "shortest_distance_across_A": "The shortest distance between an atom of the substrate and one of the film.", "interface_dipole_eV": "How far joining raises the film's levels against the substrate's, from where a common vacuum level puts them."}, "search": ["the learned potential PET-MAD, with D3's dispersion, relaxed 32 placings, and has a work of separation of 0.30 J/m² for this one", "LaOCl ends, before relaxing and in one cell of its face, in Cl, La at 1.3 Å, O₂ at 2.5 Å", "PdSb₂ ends, before relaxing and in one cell of its face, in Sb₂, Pd₂ at 0.8 Å, Sb₂ at 1.6 Å"], "other_endings": [], "bonding": "shortest distance across 3.13 Å (Sb–Cl, the film's atom first); contacts within 1.17 times their covalent radii and 0.7 Å of both atoms' shortest: Sb–La 1.2 per nm² at 3.94 Å", "structure": {"cell_A": [[4.099, 8.198, 0.0], [-8.198, 4.099, 0.0], [0.0, 0.0, 46.08]], "symbols": "Cl La O O La Cl Cl La O O La Cl Cl La O O La Cl Cl La O O La Cl Cl La O O La Cl Cl La O O La Cl Cl La O O La Cl Cl La O O La Cl Cl La O O La Cl Cl La O O La Cl Cl La O O La Cl Cl La O O La Cl Cl La O O La Cl Cl La O O La Cl Cl La O O La Cl Sb Sb Pd Pd Sb Sb Sb Sb Pd Pd Sb Sb Sb Sb Pd Pd Sb Sb Sb Sb Pd Pd Sb Sb Sb Sb Pd Pd Sb Sb Sb Sb Pd Pd Sb Sb Sb Sb Pd Pd Sb Sb Sb Sb Pd Pd Sb Sb", "substrate_atoms": 90, "positions_from_the_learned_potential_A": [[-2.05, 4.1, 6.65], [-4.1, 6.15, 8.06], [-4.09, 4.1, 9.28], [-2.05, 6.15, 9.27], [-2.05, 4.1, 10.48], [-4.1, 6.15, 11.84], [-2.05, 4.1, 13.64], [-4.1, 6.15, 14.97], [-4.1, 4.1, 16.18], [-2.05, 6.15, 16.18], [-2.05, 4.1, 17.39], [-4.1, 6.15, 18.72], [-2.05, 4.1, 20.53], [-4.11, 6.14, 21.86], [-4.1, 4.08, 23.09], [-2.05, 6.15, 23.07], [-2.04, 4.09, 24.26], [-4.14, 6.17, 25.6], [-2.05, 8.2, 6.65], [-4.1, 10.25, 8.06], [-4.09, 8.2, 9.28], [-2.05, 10.25, 9.27], [-2.05, 8.2, 10.48], [-4.1, 10.25, 11.84], [-2.05, 8.2, 13.64], [-4.1, 10.25, 14.97], [-4.1, 8.2, 16.18], [-2.05, 10.25, 16.18], [-2.05, 8.2, 17.39], [-4.1, 10.25, 18.72], [-2.05, 8.2, 20.53], [-4.1, 10.26, 21.88], [-4.1, 8.2, 23.05], [-2.05, 10.25, 23.09], [-2.05, 8.2, 24.27], [-4.08, 10.1, 25.68], [-6.15, 4.1, 6.65], [0.0, 2.05, 8.06], [-8.19, 4.1, 9.28], [-6.14, 6.15, 9.27], [-6.15, 4.1, 10.48], [0.0, 2.05, 11.84], [-6.15, 4.1, 13.64], [0.0, 2.05, 14.97], [0.0, 0.0, 16.18], [-6.15, 6.15, 16.18], [-6.15, 4.1, 17.39], [0.0, 2.05, 18.72], [-6.15, 4.1, 20.53], [0.01, 2.03, 21.87], [-8.19, 4.1, 23.14], [-6.15, 6.13, 23.08], [-6.14, 4.08, 24.33], [0.06, 2.24, 25.71], [2.05, 4.1, 6.65], [0.0, 6.15, 8.06], [0.01, 4.1, 9.28], [2.05, 6.15, 9.27], [-6.15, 8.2, 10.48], [0.0, 6.15, 11.84], [2.05, 4.1, 13.64], [0.0, 6.15, 14.97], [0.0, 4.1, 16.18], [2.05, 6.15, 16.18], [2.05, 4.1, 17.39], [0.0, 6.15, 18.72], [2.05, 4.1, 20.53], [0.01, 6.16, 21.86], [0.0, 4.1, 23.04], [2.06, 6.16, 23.09], [2.05, 4.1, 24.26], [-0.05, 6.14, 25.6], [2.05, 8.2, 6.65], [-4.1, 2.05, 8.06], [0.01, 8.2, 9.28], [-2.05, 2.05, 9.27], [2.05, 8.2, 10.48], [-4.1, 2.05, 11.84], [2.05, 8.2, 13.64], [-4.1, 2.05, 14.97], [0.0, 8.2, 16.18], [-2.05, 2.05, 16.18], [2.05, 8.2, 17.39], [-4.1, 2.05, 18.72], [2.05, 8.2, 20.53], [0.01, 10.24, 21.87], [0.01, 8.2, 23.08], [-2.03, 2.04, 23.09], [2.06, 8.21, 24.33], [0.05, 10.19, 25.68], [-2.13, 3.17, 39.43], [-0.68, 9.06, 39.43], [-4.39, 6.87, 38.45], [-2.31, 10.89, 38.46], [-4.38, 4.29, 38.04], [-1.81, 6.81, 38.04], [-1.31, 3.51, 36.34], [0.18, 9.28, 36.33], [0.27, 1.52, 35.49], [-3.84, 3.62, 35.49], [-6.41, 3.59, 34.69], [-3.84, 6.15, 34.68], [-2.85, 3.07, 33.07], [-1.3, 8.71, 33.03], [-4.91, 6.68, 32.28], [-2.82, 10.75, 32.24], [-4.94, 4.13, 31.45], [-2.37, 6.56, 31.48], [-1.05, 3.59, 29.79], [0.6, 9.34, 29.7], [0.52, 1.58, 29.15], [-3.6, 3.72, 29.2], [-6.04, 3.87, 28.16], [-3.33, 6.2, 28.52], [-4.18, 9.32, 39.43], [1.37, 2.91, 39.43], [1.76, 8.92, 38.45], [-0.26, 4.74, 38.46], [1.76, 6.34, 38.04], [0.24, 0.66, 38.04], [-3.36, 9.65, 36.34], [-5.97, 7.23, 36.33], [-1.78, 7.67, 35.49], [2.31, 5.67, 35.49], [-0.26, 5.64, 34.69], [2.31, 8.2, 34.68], [-4.87, 9.23, 33.04], [0.74, 2.54, 33.06], [1.27, 8.74, 32.25], [-0.79, 4.57, 32.3], [1.18, 6.2, 31.48], [-0.29, 0.46, 31.42], [-2.99, 9.9, 29.67], [-5.66, 7.27, 29.74], [-1.45, 7.82, 29.25], [2.66, 5.75, 29.21], [0.18, 5.9, 28.58], [2.72, 8.19, 28.16]], "relaxed_positions_A": [[-2.05, 4.1, 6.65], [-4.1, 6.15, 8.06], [-4.09, 4.1, 9.28], [-2.05, 6.15, 9.27], [-2.05, 4.1, 10.48], [-4.1, 6.15, 11.84], [-2.05, 4.1, 13.64], [-4.1, 6.15, 14.97], [-4.1, 4.1, 16.18], [-2.05, 6.15, 16.18], [-2.05, 4.1, 17.39], [-4.1, 6.15, 18.72], [-2.05, 4.1, 20.53], [-4.1, 6.14, 21.85], [-4.1, 4.09, 23.08], [-2.06, 6.15, 23.05], [-2.04, 4.09, 24.25], [-4.16, 6.17, 25.57], [-2.05, 8.2, 6.65], [-4.1, 10.25, 8.06], [-4.09, 8.2, 9.28], [-2.05, 10.25, 9.27], [-2.05, 8.2, 10.48], [-4.1, 10.25, 11.84], [-2.05, 8.2, 13.64], [-4.1, 10.25, 14.97], [-4.1, 8.2, 16.18], [-2.05, 10.25, 16.18], [-2.05, 8.2, 17.39], [-4.1, 10.25, 18.72], [-2.05, 8.2, 20.53], [-4.1, 10.26, 21.86], [-4.1, 8.2, 23.04], [-2.04, 10.25, 23.08], [-2.05, 8.21, 24.26], [-4.06, 10.14, 25.67], [-6.15, 4.1, 6.65], [0.0, 2.05, 8.06], [-8.19, 4.1, 9.28], [-6.14, 6.15, 9.27], [-6.15, 4.1, 10.48], [0.0, 2.05, 11.84], [-6.15, 4.1, 13.64], [0.0, 2.05, 14.97], [0.0, 0.0, 16.18], [-6.15, 6.15, 16.18], [-6.15, 4.1, 17.39], [0.0, 2.05, 18.72], [-6.15, 4.1, 20.53], [0.01, 2.04, 21.85], [-8.19, 4.1, 23.11], [-6.15, 6.14, 23.06], [-6.14, 4.09, 24.31], [0.05, 2.22, 25.67], [2.05, 4.1, 6.65], [0.0, 6.15, 8.06], [0.01, 4.1, 9.28], [2.05, 6.15, 9.27], [-6.15, 8.2, 10.48], [0.0, 6.15, 11.84], [2.05, 4.1, 13.64], [0.0, 6.15, 14.97], [0.0, 4.1, 16.18], [2.05, 6.15, 16.18], [2.05, 4.1, 17.39], [0.0, 6.15, 18.72], [2.05, 4.1, 20.53], [0.0, 6.16, 21.85], [0.0, 4.1, 23.03], [2.05, 6.16, 23.08], [2.05, 4.1, 24.26], [-0.06, 6.14, 25.55], [2.05, 8.2, 6.65], [-4.1, 2.05, 8.06], [0.01, 8.2, 9.28], [-2.05, 2.05, 9.27], [2.05, 8.2, 10.48], [-4.1, 2.05, 11.84], [2.05, 8.2, 13.64], [-4.1, 2.05, 14.97], [0.0, 8.2, 16.18], [-2.05, 2.05, 16.18], [2.05, 8.2, 17.39], [-4.1, 2.05, 18.72], [2.05, 8.2, 20.53], [0.0, 10.25, 21.86], [0.01, 8.21, 23.07], [-2.04, 2.04, 23.07], [2.06, 8.21, 24.3], [0.07, 10.18, 25.68], [-2.17, 3.16, 39.46], [-0.72, 9.05, 39.46], [-4.43, 6.86, 38.48], [-2.36, 10.88, 38.49], [-4.43, 4.27, 38.07], [-1.85, 6.8, 38.06], [-1.36, 3.49, 36.37], [0.14, 9.27, 36.36], [0.23, 1.51, 35.52], [-3.89, 3.61, 35.52], [-6.45, 3.58, 34.72], [-3.89, 6.14, 34.71], [-2.91, 3.06, 33.1], [-1.35, 8.68, 33.06], [-4.94, 6.66, 32.3], [-2.86, 10.74, 32.27], [-4.98, 4.1, 31.46], [-2.42, 6.56, 31.49], [-1.02, 3.63, 29.83], [0.61, 9.33, 29.78], [0.54, 1.59, 29.26], [-3.56, 3.7, 29.24], [-6.0, 3.92, 28.25], [-3.27, 6.19, 28.57], [-4.22, 9.3, 39.46], [1.33, 2.9, 39.46], [1.72, 8.91, 38.48], [-0.31, 4.73, 38.49], [1.72, 6.32, 38.07], [0.2, 0.65, 38.06], [-3.41, 9.64, 36.37], [-6.01, 7.22, 36.36], [-1.82, 7.66, 35.52], [2.26, 5.66, 35.52], [-0.3, 5.63, 34.72], [2.26, 8.19, 34.71], [-4.92, 9.21, 33.07], [0.71, 2.54, 33.1], [1.22, 8.73, 32.31], [-0.83, 4.56, 32.34], [1.14, 6.17, 31.53], [-0.35, 0.47, 31.48], [-2.97, 9.91, 29.71], [-5.62, 7.27, 29.76], [-1.44, 7.85, 29.27], [2.69, 5.74, 29.3], [0.22, 5.94, 28.67], [2.79, 8.17, 28.3]], "largest_force_eV_per_A": 0.06}, "run_times": ["structure search with the learned potential PET-MAD and D3 (138 atoms): 208 s on 16 vCPUs (AMD EPYC).", "r²SCAN+rVV10 potentials and edges of a bulk crystal in our DFT code (6 atoms): 6 s on 16 vCPUs (AMD EPYC).", "HSE06 band edges of a bulk crystal in our DFT code (6 atoms): 8 s on 16 vCPUs (AMD EPYC).", "r²SCAN+rVV10 relaxation of a slab in our DFT code, 3 runs (48 to 138 atoms): 48 to 439 s each on 16 vCPUs (AMD EPYC, Intel Xeon).", "r²SCAN+rVV10 single point of a slab in our DFT code, 3 runs (48 to 138 atoms): 98 to 569 s each on 16 vCPUs (Intel Xeon)."]}